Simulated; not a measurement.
{"property": "how strain changes a point defect's energies", "host": "germanium", "formula": "Ge", "defect": "Ru on a site of Ge", "symbol": "Ru_Ge", "method": "Plane-wave PAW DFT, in a supercell of 256 sites with one k-point away from Γ, Gaussian smearing of 0.01 eV and no symmetry, at 0 K and without vibrations, dispersion or spin–orbit coupling. Each charge starts from its own lowest site, structure and spin, which a search of many sites, rebonded shapes and random moves had found in r²SCAN and HSE06, without strain. HSE06 relaxed the atoms to 0.005 eV/Å without strain, and to 0.01 at each strain of the series. DD-r²SCAN and r²SCAN each moved the atoms again, without strain. Each method has its own lattice and elastic constants, and its cutoff's middle is 390 eV in HSE06, 450 eV in DD-r²SCAN and 450 eV in r²SCAN. DD-r²SCAN is a dielectric-dependent global hybrid on r²SCAN, whose 5.8% of exact exchange is the inverse of r²SCAN's optical permittivity. Each relaxed cell was searched for lower electronic states, with an open shell's net spin held. A strained one starts from the unstrained structure and magnetic order, so another form may come lower under strain. Dipoles come from the stress less the perfect supercell's, averaged over the defect's own symmetry. Charged formation energies have Kumagai and Oba's correction, with r²SCAN's static permittivity and its slope in the strain. Their dipoles take the band edge's own slope, in place of the program's estimated offset.", "known_error": "Against measurements, and as a share of their mean size, HSE06 missed the volumes of 12 dopants in Si, Ge, GaAs and diamond by 20% on average, the pressure shifts of 16 levels in Si, Ge, GaAs and InP by 19%, and the traceless dipoles of 6 defects in Si and diamond by 26%, with every clear sign right. Most of those levels' shifts are largely the band's own. No other host was checked, and so no oxide or nitride.", "definitions": "Strain and stress are positive in tension. The conventional cell's a lies along x and its b in the plane of x and y, and tensors are listed as xx, yy, zz, yz, xz and xy. The elastic dipole is minus the formation energy's slope in the strain, with the atoms' chemical potentials fixed. The relaxation volume is that energy's slope in the pressure, where 1 Å³ is 6.24 meV/GPa. It's the crystal's change of volume at a fixed number of sites. An atom's listed neighbours are only its nearest, and may leave out bonds that are over about a tenth longer. A charged defect's values depend on where its electrons go, and have the Fermi level tied to the valence band's top unless they name the conduction band. Where a strain splits either edge, dipoles and slopes take its mean, while the series takes the highest valence state and the lowest conduction one. Germanium's gap and conduction edge are taken at L, as in the real crystal, though a method can put Γ lower. Under biaxial strain the crystal is a film on the named plane with a free face, and under uniaxial stress a bar along the named direction with free sides, both by linear elasticity. Slopes are for the printed orientation under each equivalent plane or direction. The series takes at each sign the one that lowers the energy most, as if the defect could turn. Each charge is oriented and turned by itself, so the difference of two charges' printed slopes needn't be a level's.", "notes": ["In this host relaxation volumes, and the slopes that follow from them, depend on the supercell's size. In r²SCAN a larger supercell changed 9 of 13 tested states' relaxation volumes in this host by 12 to 36%."], "host_crystal": {"space_group": "Fd-3m", "a_b_c_Å": {"HSE06": [5.686, 5.686, 5.686], "DD-r²SCAN": [5.667, 5.667, 5.667], "r²SCAN": [5.676, 5.676, 5.676]}, "volume_per_atom_Å3": {"HSE06": 22.98, "DD-r²SCAN": 22.75, "r²SCAN": 22.86}, "bulk_modulus_GPa": {"HSE06": 72, "DD-r²SCAN": 74, "r²SCAN": 72}, "elastic_constants_in_HSE06_GPa": {"C11": 128, "C12": 44, "C44": 68}, "band_gap_eV": {"HSE06": 0.74, "DD-r²SCAN": 0.67, "r²SCAN": 0.43}, "gap_under_pressure_meV_per_GPa": {"HSE06": 50.6, "DD-r²SCAN": 48.3, "r²SCAN": 46.5}, "dipole_to_add_per_unit_charge_for_the_conduction_band_in_HSE06_eV": [3.7, 3.7, 3.7, 0.0, 0.0, 0.0]}, "states": [{"charge": 0, "net_spin_μB": 0, "structure_in_HSE06": {"point_group_within_0.04_Å": "-43m", "in_words": "One Ru has 4 Ge at 2.37 Å, and lies on a site of Ge, which in the perfect crystal has 4 neighbours at a mean 2.46 Å.", "nearest_atoms_Å": ["Ru 0.00 0.00 0.00", "Ge 1.37 -1.37 -1.37", "Ge -1.37 1.37 -1.37", "Ge -1.37 -1.37 1.37", "Ge 1.37 1.37 1.37"]}, "Bader_charges_and_volumes_in_HSE06": "Ru -0.42 e and 24.3 Å³", "elastic_dipole_eV": {"HSE06": [-2.1, -2.1, -2.1, 0.0, 0.0, 0.0], "DD-r²SCAN": [-1.9, -1.9, -1.9, 0.0, 0.0, 0.0], "r²SCAN": [-1.8, -1.8, -1.8, 0.0, 0.0, 0.0]}, "relaxation_volume_Å3": {"HSE06": -4.7, "DD-r²SCAN": -4.1, "r²SCAN": -4.0}, "slopes_of_the_formation_energy": {"meV_per_%_of_biaxial_strain": {"(0 0 1), (0 1 0), (1 0 0)": {"HSE06": 28, "DD-r²SCAN": 24, "r²SCAN": 24}}, "meV_per_%_of_strain_under_uniaxial_stress": {"[1 1 0], [1 -1 0], [1 0 -1], [0 1 1], [1 0 1], [0 1 -1]": {"HSE06": 14, "DD-r²SCAN": 12, "r²SCAN": 12}}}}, {"charge": -1, "net_spin_μB": 1, "structure_in_HSE06": {"point_group_within_0.04_Å": "mm2", "in_words": "One Ru has 4 Ge at 2.36 to 2.37 Å, and lies on a site of Ge, which in the perfect crystal has 4 neighbours at a mean 2.46 Å. The largest moments, in μB, are 0.40 on Ru.", "nearest_atoms_Å": ["Ru 0.00 0.00 0.00", "Ge -1.31 1.45 -1.31", "Ge 1.31 1.45 1.31", "Ge 1.45 -1.18 -1.45", "Ge -1.45 -1.18 1.45"]}, "Bader_charges_and_volumes_in_HSE06": "Ru -0.42 e and 24.1 Å³", "elastic_dipole_eV": {"HSE06": [-0.4, -3.4, -0.4, 0.0, -3.8, 0.0], "DD-r²SCAN": [-0.1, -3.0, -0.1, 0.0, -3.5, 0.0], "r²SCAN": [0.3, -1.7, 0.3, 0.0, -1.3, 0.0]}, "relaxation_volume_Å3": {"HSE06": -3.0, "DD-r²SCAN": -2.3, "r²SCAN": -0.8}, "relaxation_volume_with_the_Fermi_level_at_the_conduction_band_Å3": {"HSE06": -11.2, "DD-r²SCAN": -10.0, "r²SCAN": -8.3}, "slopes_of_the_formation_energy": {"meV_per_%_of_biaxial_strain": {"(0 0 1), (1 0 0)": {"HSE06": 35, "DD-r²SCAN": 30, "r²SCAN": 16}, "(0 1 0)": {"HSE06": -16, "DD-r²SCAN": -18, "r²SCAN": -18}}, "meV_per_%_of_strain_under_uniaxial_stress": {"[1 1 0], [1 -1 0], [0 1 1], [0 1 -1]": {"HSE06": 17, "DD-r²SCAN": 15, "r²SCAN": 8}, "[1 0 -1]": {"HSE06": -47, "DD-r²SCAN": -45, "r²SCAN": -22}, "[1 0 1]": {"HSE06": 31, "DD-r²SCAN": 27, "r²SCAN": 5}}}}], "levels": [{"transition": "(0/-1)", "notes": ["In HSE06, DD-r²SCAN and r²SCAN it lies outside the gap."], "above_the_valence_band_eV": {"HSE06": 0.76, "DD-r²SCAN": 0.73, "r²SCAN": 0.62}, "growth_of_its_distance_from_the_valence_band_meV_per_GPa": {"HSE06": 11, "DD-r²SCAN": 11, "r²SCAN": 20}, "growth_of_its_distance_from_the_conduction_band_meV_per_GPa": {"HSE06": 40, "DD-r²SCAN": 37, "r²SCAN": 26}}], "agreement_of_the_methods": "Each of the defect's volumes and slopes has 3 methods. Of the 12 that aren't close to zero, they agree on every sign, and their range is a median 41% of the largest size. They agree on the order of the charges' volumes.", "series_in_HSE06": {"hydrostatic_pressure": {"volume_change_%": [-1.5, 0.0, 1.5], "pressure_GPa": [1.13, 0.0, -1.04], "band_gap_eV": [0.796, 0.74, 0.686], "charge_0": {"change_in_formation_energy_meV": [-32, 0, 32], "mean_distance_from_Ru_to_its_4_nearest_Ge_Å": [2.366, 2.374, 2.382]}, "charge_-1": {"change_in_formation_energy_meV": [-22, 0, 20], "mean_distance_from_Ru_to_its_4_nearest_Ge_Å": [2.355, 2.364, 2.371]}, "(0/-1)_above_the_valence_band_eV": [0.772, 0.761, 0.749], "notes": ["At 0 and +1.5%, (0/-1) lies in the conduction band, so the charge -1 isn't stable in the gap there, though the supercell holds it."]}, "biaxial_strain_on_(0 0 1)_unless_another_is_named": {"strain_%": [-2.0, -1.0, 0.0, 1.0, 2.0], "stress_GPa": [-3.05, -1.47, 0.0, 1.36, 2.62], "volume_change_per_unit_strain": 1.3, "band_gap_eV": [0.715, 0.735, 0.74, 0.598, 0.45], "rise_of_the_valence_top_beyond_its_mean_slope_meV": [101, 48, 0, 91, 179], "what_spin–orbit_coupling_would_add_to_that_rise_meV": [1, 0, 0, -35, -54], "charge_0": {"change_in_formation_energy_meV": [-69, -31, 0, 25, 45], "mean_distance_from_Ru_to_its_4_nearest_Ge_Å": [2.36, 2.367, 2.374, 2.382, 2.389]}, "charge_-1": {"plane": ["(0 0 1)", "(0 0 1)", null, "(0 1 0)", "(0 1 0)"], "change_in_formation_energy_meV": [-237, -100, 0, -108, -217], "mean_distance_from_Ru_to_its_4_nearest_Ge_Å": [2.352, 2.357, 2.364, 2.371, 2.378]}, "(0/-1)_above_the_valence_band_eV": [0.593, 0.692, 0.761, 0.628, 0.5], "notes": ["At 0, +1% and +2%, (0/-1) lies in the conduction band, so the charge -1 isn't stable in the gap there, though the supercell holds it."]}, "uniaxial_stress_along_[1 1 0]_unless_another_is_named": {"strain_%": [-1.0, 0.0, 1.0], "stress_GPa": [-1.42, 0.0, 1.35], "volume_change_per_unit_strain": 0.64, "band_gap_eV": [0.639, 0.74, 0.616], "rise_of_the_valence_top_beyond_its_mean_slope_meV": [68, 0, 44], "what_spin–orbit_coupling_would_add_to_that_rise_meV": [-27, 0, -12], "charge_0": {"change_in_formation_energy_meV": [-15, 0, 12], "mean_distance_from_Ru_to_its_4_nearest_Ge_Å": [2.371, 2.374, 2.378]}, "charge_-1": {"direction": ["[1 0 1]", null, "[1 0 -1]"], "change_in_formation_energy_meV": [-102, 0, -90], "mean_distance_from_Ru_to_its_4_nearest_Ge_Å": [2.36, 2.364, 2.367]}, "(0/-1)_above_the_valence_band_eV": [0.675, 0.761, 0.659], "notes": ["At -1%, 0 and +1%, (0/-1) lies in the conduction band, so the charge -1 isn't stable in the gap there, though the supercell holds it."]}}, "run_times": ["HSE06 relaxation and search for lower states of the perfect supercell, in the DFT code (256 atoms): 84 s on one H200.", "HSE06 relaxation and search for lower states, in the DFT code, 2 runs (256 atoms): 99 to 167 s each on one H200.", "HSE06 relaxations and searches for lower states under strain of the perfect supercell, in the DFT code, 6 runs (256 atoms): 146 to 286 s each on one H200.", "HSE06 relaxations and searches for lower states under strain, in the DFT code, 2 runs (256 atoms): 752 to 785 s each on one H200.", "DD-r²SCAN relaxation and search for lower states of the perfect supercell, in the DFT code (256 atoms): 108 s on one H200.", "DD-r²SCAN relaxation and search for lower states, in the DFT code, 2 runs (256 atoms): 111 to 143 s each on one H200.", "r²SCAN relaxation and search for lower states of the perfect supercell, in the DFT code (256 atoms): 252 s on 32 vCPUs (AMD EPYC).", "r²SCAN relaxation and search for lower states, in the DFT code, 2 runs (256 atoms): 542 to 990 s each on 32 vCPUs (AMD EPYC, Intel Xeon)."]}